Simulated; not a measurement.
{"formula": "TlCrS2", "space_group": "P2_1/m", "property": "orbital make-up of the electronic states", "method": {"name": "r²SCAN, with Löwdin's projections of the states", "program": "our DFT code", "known_error": "In our tests on 61 crystals, our DFT code and VASP agreed within 0.05 eV on a centre and 1 point on a share nine times in ten, but another choice of orbitals often changes a share by 10 to 60% of itself, and typically moves a centre by 0.1 eV, or by 0.3 for an early metal's d and 0.7 for a metal's p."}, "notes": ["Our DFT code projects the states on free atoms' orbitals, made orthogonal by Löwdin's method, and our own script averages over energy, so counts and shares are approximate.", "A shell's centre is the mean energy of the middle 80% of its filled states, over all its element's atoms, and its marks are the means around their 10% and 90% points. Its count includes its share of the bonds, so a formally empty shell has one too.", "Energies are from the valence-band top, and states are counted down to −17 eV. A shell may have gaps between its marks, so its centre is a mean and needn't be a level. Weight in a distant band can pull a mark far out, and the centre too.", "The shares of the highest filled and the lowest empty state are means over any states that are degenerate with them. Those within 0.3 eV can differ, since a flatter band nearby can outweigh that state.", "The rest of the states lies in shells that aren't named, such as most elements' outer s, or in no orbital, as between the atoms. Most metals' empty p shells aren't projected on, so their neighbours' counts and shares take in part of that weight.", "These states are calculated without spin–orbit coupling, which would split Tl 6p.", "The remaining notes are on the crystal's structure and ground state.", "r²SCAN can choose the wrong magnetic order, or give one to a crystal that really has none."], "caution": "The crystal's structure or ground state is in some doubt; see the notes after the results.", "structure": {"cell": {"a": 6.061, "b": 3.582, "c": 7.929, "beta": 90.94}, "sites": [["Tl", "2e", 0.2439, 0.25, 0.4306], ["Cr", "2e", 0.2622, 0.25, 0.9915], ["S", "2e", 0.5869, 0.25, 0.1733], ["S", "2e", 0.9089, 0.25, 0.8447]], "relaxed_in": "r²SCAN", "starting_structure": "a guess, made by putting other elements into another crystal's structure, and relaxing or resizing it with learned potentials"}, "values": {"filled_shells": {"Tl 6s": {"electrons_per_atom": 1.7, "centre_eV": -5.03, "lower_mark_eV": -7.2, "upper_mark_eV": -1.8}, "Tl 6p": {"electrons_per_atom": 1.1, "centre_eV": null, "lower_mark_eV": null, "upper_mark_eV": -1.3}, "Cr 3d": {"electrons_per_atom": 4.7, "centre_eV": -2.16, "lower_mark_eV": -5.3, "upper_mark_eV": -0.8}, "S 3p": {"electrons_per_atom": 4.7, "centre_eV": -2.84, "lower_mark_eV": -5.1, "upper_mark_eV": -0.9}}, "shares_within_0.3_eV_of_the_valence_band_top_percent": {"S 3p": 67, "Cr 3d": 24, "Tl 6s": 4, "Tl 6p": 3, "the rest": 2}, "shares_within_0.3_eV_of_the_conduction_band_bottom_percent": {"Tl 6p": 60, "Cr 3d": 18, "S 3p": 11, "Tl 6s": 2, "the rest": 10}, "shares_of_the_highest_filled_state_percent": {"S 3p": 58, "Cr 3d": 36, "Tl 6p": 2, "Tl 6s": 1, "the rest": 2}, "shares_of_the_lowest_empty_state_percent": {"Tl 6p": 56, "Cr 3d": 20, "S 3p": 12, "Tl 6s": 1, "the rest": 11}}, "ground_state": {"method": "r²SCAN", "program": "our DFT code", "energy_above_hull_meV_per_atom": 8, "magnetic_order": "antiferromagnetic"}, "notes_on_the_results": {"notes": ["Part of Tl 6p lies far down, among the s bands, which pull its lower mark down to −12.8 eV, and can pull its centre too, which comes out at −4.96 eV, so neither is given as a value.", "The remaining notes are on the crystal's structure and ground state.", "The crystal's relaxation began in space group P-3m1 with 4 atoms in the primitive cell, and didn't keep that symmetry.", "Against the structure on which the magnetic orders were first compared, the lowest one's relaxation strains the crystal by up to 1.6% and shifts atoms by up to 0.55 Å.", "Without a U, the gap in r²SCAN of a compound with moments on an open d shell can be several times too narrow."]}, "run_times": {"this_property": ["Our DFT code, r²SCAN single point with density of states (16 atoms, 96 k-points, 560-point k-mesh for the density of states, spin-polarised): 2.4 min on 16 vCPUs (Intel Xeon)."]}}